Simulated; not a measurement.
{"property": "how strain changes a point defect's energies", "host": "zinc-blende GaP", "formula": "GaP", "defect": "Si on a site of Ga", "symbol": "Si_Ga", "method": "Plane-wave PAW DFT, in a supercell of 256 sites with one k-point away from Γ, Gaussian smearing of 0.01 eV and no symmetry, at 0 K and without vibrations, dispersion or spin–orbit coupling. Each charge starts from its own lowest site, structure and spin, which a search of many sites, rebonded shapes and random moves had found in r²SCAN and HSE06, without strain and with an older build. HSE06 relaxed the atoms to 0.005 eV/Å without strain, and to 0.01 at each strain of the series. DD-r²SCAN and r²SCAN each moved the atoms again, without strain. Each method has its own lattice and elastic constants, and its cutoff's middle is 390 eV in HSE06, 450 eV in DD-r²SCAN and 450 eV in r²SCAN. DD-r²SCAN is a dielectric-dependent global hybrid on r²SCAN, whose 10.7% of exact exchange is the inverse of r²SCAN's optical permittivity. G₀W₀ gives only the slope of the host's gap, on r²SCAN's orbitals and lattice and among 6×6×6 k-points. Each relaxed cell was searched for lower electronic states. A strained one starts from the unstrained structure and magnetic order, so another form may come lower under strain. Dipoles come from the stress less the perfect supercell's, averaged over the defect's own symmetry. Charged formation energies have Kumagai and Oba's correction, with r²SCAN's static permittivity and its slope in the strain. Their dipoles take the band edge's own slope, in place of the program's estimated offset.", "known_error": "Against measurements, and as a share of their mean size, HSE06 missed the volumes of 12 dopants in Si, Ge, GaAs and diamond by 20% on average, the pressure shifts of 16 levels in Si, Ge, GaAs and InP by 19%, and the traceless dipoles of 6 defects in Si and diamond by 26%, with every clear sign right. Most of those levels' shifts are largely the band's own. No other host was checked, and so no oxide or nitride.", "definitions": "Strain and stress are positive in tension. The conventional cell's a lies along x and its b in the plane of x and y, and tensors are listed as xx, yy, zz, yz, xz and xy. The elastic dipole is minus the formation energy's slope in the strain, with the atoms' chemical potentials fixed. The relaxation volume is that energy's slope in the pressure, where 1 Å³ is 6.24 meV/GPa. It's the crystal's change of volume at a fixed number of sites. An atom's listed neighbours are only its nearest, and may leave out bonds that are over about a tenth longer. A charged defect's values depend on where its electrons go, and have the Fermi level tied to the valence band's top unless they name the conduction band. Where a strain splits either edge, dipoles and slopes take its mean, while the series takes the highest valence state and the lowest conduction one. Under biaxial strain the crystal is a film on the named plane with a free face, and under uniaxial stress a bar along the named direction with free sides, both by linear elasticity.", "notes": [], "host_crystal": {"space_group": "F-43m", "a_b_c_Å": {"HSE06": [5.465, 5.465, 5.465], "DD-r²SCAN": [5.444, 5.444, 5.444], "r²SCAN": [5.452, 5.452, 5.452]}, "volume_per_atom_Å3": {"HSE06": 20.4, "DD-r²SCAN": 20.17, "r²SCAN": 20.26}, "bulk_modulus_GPa": {"HSE06": 88, "DD-r²SCAN": 91, "r²SCAN": 88}, "elastic_constants_in_HSE06_GPa": {"C11": 142, "C12": 61, "C44": 72}, "band_gap_eV": {"HSE06": 2.27, "DD-r²SCAN": 2.35, "r²SCAN": 1.85}, "gap_under_pressure_meV_per_GPa": {"HSE06": -20.1, "DD-r²SCAN": -17.8, "r²SCAN": -19.1, "G₀W₀": -13.3}, "dipole_to_add_per_unit_charge_for_the_conduction_band_in_HSE06_eV": [-1.8, -1.8, -1.8, 0.0, 0.0, 0.0]}, "states": [{"charge": 1, "net_spin_μB": 0, "structure_in_HSE06": {"point_group_within_0.04_Å": "-43m", "in_words": "One Si has 4 P at 2.29 Å, and lies on a site of Ga, which in the perfect crystal has 4 neighbours at a mean 2.37 Å.", "nearest_atoms_Å": ["Si 0.00 0.00 0.00", "P -1.32 -1.32 -1.32", "P 1.32 1.32 -1.32", "P 1.32 -1.32 1.32", "P -1.32 1.32 1.32"]}, "Bader_charges_and_volumes_in_HSE06": "Si +2.04 e and 9.5 Å³; the perfect host's Ga +0.97 e and 14.6 Å³; the perfect host's P -0.97 e and 26.2 Å³", "elastic_dipole_eV": {"HSE06": [-1.8, -1.8, -1.8, 0.0, 0.0, 0.0], "DD-r²SCAN": [-1.6, -1.6, -1.6, 0.0, 0.0, 0.0], "r²SCAN": [-1.4, -1.4, -1.4, 0.0, 0.0, 0.0]}, "relaxation_volume_Å3": {"HSE06": -3.2, "DD-r²SCAN": -2.8, "r²SCAN": -2.6}, "relaxation_volume_with_the_Fermi_level_at_the_conduction_band_Å3": {"HSE06": -6.4, "DD-r²SCAN": -5.7, "r²SCAN": -5.6}, "slopes_of_the_formation_energy": {"meV_per_%_of_biaxial_strain": {"(0 0 1)": {"HSE06": 20, "DD-r²SCAN": 18, "r²SCAN": 16}}, "meV_per_%_of_strain_under_uniaxial_stress": {"[1 1 0]": {"HSE06": 10, "DD-r²SCAN": 9, "r²SCAN": 8}}}}], "agreement_of_the_methods": "Each of the defect's volumes and slopes has 3 methods. Of the 4 that aren't close to zero, they agree on every sign, and their range is a median 19% of the largest size.", "series_in_HSE06": {"hydrostatic_pressure": {"volume_change_%": [-1.5, 0.0, 1.5], "pressure_GPa": [1.36, 0.0, -1.27], "band_gap_eV": [2.246, 2.271, 2.295], "charge_+1": {"change_in_formation_energy_meV": [-27, 0, 27], "the_same_at_the_conduction_band_meV": [-52, 0, 51], "mean_distance_from_Si_to_its_4_nearest_P_Å": [2.275, 2.285, 2.295]}}, "biaxial_strain_on_(0 0 1)": {"strain_%": [-2.0, -1.0, 0.0, 1.0, 2.0], "stress_GPa": [-3.21, -1.55, 0.0, 1.46, 2.82], "volume_change_per_unit_strain": 1.14, "band_gap_eV": [2.046, 2.16, 2.271, 2.114, 1.959], "rise_of_the_valence_top_beyond_its_mean_slope_meV": [81, 38, 0, 71, 139], "what_spin–orbit_coupling_would_add_to_that_rise_meV": [0, 0, 0, -18, -24], "charge_+1": {"change_in_formation_energy_meV": [39, 18, 0, 91, 177], "the_same_at_the_conduction_band_meV": [-186, -93, 0, -66, -135], "mean_distance_from_Si_to_its_4_nearest_P_Å": [2.269, 2.277, 2.285, 2.293, 2.3]}}, "uniaxial_stress_along_[1 1 0]": {"strain_%": [-1.0, 0.0, 1.0], "stress_GPa": [-1.5, 0.0, 1.44], "volume_change_per_unit_strain": 0.56, "band_gap_eV": [2.175, 2.271, 2.183], "rise_of_the_valence_top_beyond_its_mean_slope_meV": [60, 0, 34], "what_spin–orbit_coupling_would_add_to_that_rise_meV": [-17, 0, -6], "charge_+1": {"change_in_formation_energy_meV": [50, 0, 44], "the_same_at_the_conduction_band_meV": [-46, 0, -44], "mean_distance_from_Si_to_its_4_nearest_P_Å": [2.281, 2.285, 2.289]}}}, "run_times": ["HSE06 relaxation and search for lower states of the perfect supercell, in the DFT code (256 atoms): 56 s on one H200.", "HSE06 relaxation and search for lower states, in the DFT code (256 atoms): 49 s on one H200.", "HSE06 relaxations and searches for lower states under strain of the perfect supercell, in the DFT code, 2 runs (256 atoms): 99 to 100 s each on one H200.", "HSE06 relaxations and searches for lower states under strain of the perfect supercell, in the DFT code (256 atoms): 179 s on one H100.", "HSE06 relaxations and searches for lower states under strain, in the DFT code (256 atoms): 357 s on one H200.", "DD-r²SCAN relaxation and search for lower states of the perfect supercell, in the DFT code (256 atoms): 72 s on one H100.", "DD-r²SCAN relaxation and search for lower states, in the DFT code (256 atoms): 71 s on one H200.", "r²SCAN relaxation and search for lower states of the perfect supercell, in the DFT code (256 atoms): 176 s on 32 vCPUs (AMD EPYC).", "r²SCAN relaxation and search for lower states, in the DFT code (256 atoms): 284 s on 32 vCPUs (Intel Xeon)."]}